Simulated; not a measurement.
{"property": "cleavage", "host": "BP", "host_structure": "zinc-blende", "plane": "(1 1 0)", "series": ["The cleavage of zinc-blende BP", "The cleavage of zinc-blende crystals on (1 1 0)"], "definition": "The work of separation is the energy to part the crystal at a cut, per unit area, and so is the sum of the two new faces' energies. The rigid one moves the two sides apart with no atom relaxed, and the traction is its slope with the opening. The cut is the one with the lowest relaxed work that was found in the plane's own cell, and the lowest work also counts any wider cell that was searched. Griffith's toughness is the stress intensity at which a sharp mode-I crack on this plane releases the lowest work, by anisotropic elasticity in plane strain. It is given as a range over the directions of the crack's front. It leaves out lattice trapping and plastic flow, so a ductile metal's real toughness is far higher. The z axis is the plane's normal, so a slab's upper face is (1 1 0).", "method": "r²SCAN in VASP 6.6.1 (a patched build), on 24 atoms that are 19.2 Å thick, in a cell of 3.21 × 4.53 Å, with about 12.5 Å of vacuum once they're apart. The learned potential PET-MAD ranked 2 cuts of the plane's own cell, and searched the lowest for other forms, in 34 relaxations from shakes and bursts of heat. It searched 3 doubled cells and the 2×2 one likewise, for reconstructions and stepped cuts, in 1407 more. r²SCAN then relaxed the starts that are listed, and every value and structure here is DFT's. No atom was added or removed, and a reconstruction of a longer period would be missed. Proposed forms in which a layer peels off were left out, since in a metastable crystal they begin another phase. So were clean faces on which the search's heat or hard shakes had put an atom on another element's site, or sunk one metal below another, which takes diffusion. The slab's middle, with 8 of its atoms, was held as in the crystal. The rest was relaxed on 32 k-points, and the energy is on 80 k-points, with Gaussian smearing of 0.1 eV and, where its faces differ, a dipole correction. A relaxation had that only if the slab has a gap and its two vacuum levels differ by over 1 eV. The closed cell has the same points in the plane, and its cut was opened by lengthening its third vector, with fewer points along that as it opens. All values are from plane waves to 600 eV and the PAW datasets B_GW and P_h. Stresses were corrected for the basis's Pulay stress. Moments, parallel on each face, were tried on the atoms that lose bonds, in the rigid cut and in any low slab with a gap under 0.6 eV. A magnetic state is given if it's over 4 meV lower, so where moments are just setting in, a traction can be too high by a few per cent of the peak. PBEsol and r²SCAN+rVV10 repeated the key energies, and the traction at r²SCAN's peak, as single points on its structures, strained to their own lattices, but for r²SCAN+rVV10, which is on r²SCAN's. HSE06 repeated the relaxed work on the unstrained structures and 16 k-points, with r²SCAN's change to the finer mesh added. The other functionals had the starting moments of r²SCAN's magnetic states, and tried no others. Bader's charges are from critic2. Neighbours are listed out to 2.40 Å, or to 1.22 times the nearest one's distance if that is more, and gaps are those on the k-mesh. There is no spin–orbit coupling, zero-point motion or temperature.", "known_errors": "On the cases calculated so far, the main method missed its check against published measurements, most of them taken from abstracts or at second hand: Griffith's toughness was off by 31% (0.18 MPa√m) at the median of 37 measured planes of brittle crystals, and too low in 25, and the order was right in 92% of the pairs whose measurements differ by over 30%. The plane of lowest toughness was one that is seen to cleave most readily in 36 of 47 crystals. In a sample of planes, a finer k-mesh or a thicker slab moved the work by under 1%, but by 3% where a face reconstructs deeply. Single points in a second code, our DFT code, on the same structures gave most works within 2%, and all within about 4%. With dispersion a slab still attracts its images: twice the vacuum raised such functionals' works by up to 0.013 J/m², which is 3% of a layered crystal's. A harder search of the wider cells was then added wherever a wider form competes, except in metallic elements, but such a plane may have a still lower one. The traction is that of the cut of the lowest rigid work, and on the learned potential another cut's peak is over 10% lower in 4% of planes.", "rigid_work_of_separation_J_per_m2": {"r2SCAN": 6.02, "PBEsol": 6.04, "r2SCAN+rVV10": 6.43}, "relaxed_work_of_separation_J_per_m2": {"r2SCAN": 4.16, "PBEsol": 4.41, "r2SCAN+rVV10": 4.59, "HSE06": 4.31}, "agreement_on_the_lowest_work": "The methods span 0.43 J/m², or 10% of their mean size.", "peak_traction_GPa": {"r2SCAN": 45.7, "PBEsol": 45.7, "r2SCAN+rVV10": 46.4}, "agreement_on_the_traction": "The methods span 0.7 GPa, or 2% of their mean size.", "opening_at_the_peak_r2SCAN_ang": 0.6, "Griffith_toughness_r2SCAN_MPa_sqrt_m": [1.26, 1.31], "stiffness_along_the_normal_r2SCAN_GPa": 416, "cut": {"bonds_broken_in_the_cell": "2 B–P of 1.96 Å", "outermost_atoms": "1 B + 1 P on both faces", "gap_between_its_atomic_planes_ang": 1.6, "bonds_broken_per_nm2": 13.8, "rigid_work_per_broken_bond_r2SCAN_eV": 2.73}, "perfect_crystal_r2SCAN": {"space_group": "F-43m (216)", "conventional_cell_to_which_the_indices_refer": {"a_ang": 4.535}, "gap_eV": 1.41, "atoms": [{"element": "B", "neighbours_ang": "4 P at 1.964", "bader_charge_e": 0.71}, {"element": "P", "neighbours_ang": "4 B at 1.964", "bader_charge_e": -0.71}]}, "rigid_opening_r2SCAN": {"columns": ["opening_ang", "energy_J_per_m2", "traction_GPa", "gap_eV"], "rows": ["0 | 0.0 | 0.0 | 1.42", "0.15 | 0.197 | 24.1 | 1.39", "0.3 | 0.673 | 37.7 | 1.33", "0.45 | 1.294 | 44.1 | 1.21", "0.6 | 1.972 | 45.7 | 1.0", "0.8 | 2.868 | 43.1 | 0.71", "1.05 | 3.858 | 35.4 | 0.44", "1.4 | 4.851 | 21.5 | 0.32", "1.9 | 5.558 | 8.38 | 0.29", "2.6 | 5.884 | 2.22 | 0.35", "3.6 | 5.992 | 0.4 | 0.34", "apart | 6.021 | – | 0.3"]}, "starts_on_the_coarser_mesh_r2SCAN": [{"start": "the rigid cut", "work_J_per_m2": 4.16, "ended": "as the one given"}, {"start": "a shake of the best", "work_J_per_m2": 4.16}], "relaxed_slab_r2SCAN": {"slab_gap_eV": 0.64, "ionisation_energy_of_the_highest_filled_level_which_may_be_a_surface_state_eV": 5.66, "outermost_atoms_of_either_face": [{"element": "P", "depth_ang": 0.0, "moved_outwards_ang": 0.14, "moved_sideways_ang": 0.06, "neighbours_ang": "2 B at 1.919, 1 B at 2.035", "bader_charge_e": -0.31}, {"element": "B", "depth_ang": 0.48, "moved_outwards_ang": -0.34, "moved_sideways_ang": 0.25, "neighbours_ang": "1 P at 1.890, 2 P at 1.919", "bader_charge_e": 0.33}, {"element": "B", "depth_ang": 1.73, "moved_outwards_ang": 0.01, "moved_sideways_ang": 0.01, "neighbours_ang": "2 P at 1.947, 1 P at 1.967, 1 P at 2.035", "bader_charge_e": 0.69}, {"element": "P", "depth_ang": 1.73, "moved_outwards_ang": 0.0, "moved_sideways_ang": 0.02, "neighbours_ang": "1 B at 1.890, 2 B at 1.947, 1 B at 1.992", "bader_charge_e": -0.66}], "structure": {"cell_ang": [[3.206, 0.0, 0.0], [0.0, 4.535, 0.0], [0.0, 0.0, 30.1]], "atoms_ang": ["B 3.206 4.789 6.591", "P 1.603 1.195 6.114", "B 4.810 6.808 7.841", "P 3.206 3.378 7.848", "B 6.413 9.076 9.465", "P 4.810 5.672 9.447", "B 8.016 11.335 11.058", "P 6.413 7.934 11.060", "B 9.619 13.604 12.663", "P 8.016 10.203 12.663", "B 11.222 15.871 14.266", "P 9.619 12.470 14.266", "B 12.826 18.138 15.869", "P 11.222 14.737 15.869", "B 14.429 20.406 17.472", "P 12.826 17.005 17.472", "B 16.032 22.672 19.077", "P 14.429 19.270 19.075", "B 17.635 24.947 20.670", "P 16.032 21.543 20.688", "B 19.239 27.213 22.295", "P 17.635 23.784 22.287", "B 20.842 29.729 23.544", "P 19.239 26.135 24.021"]}}, "run_times": ["r²SCAN relaxation of the crystal, in VASP (2 atoms): 64 s on 16 vCPUs (AMD EPYC).", "a search of cuts and their faces on the learned potential PET-MAD (24 atoms): 93 s on 16 vCPUs (AMD EPYC).", "r²SCAN relaxation of a slab, in VASP (24 atoms): 697 s on 16 vCPUs (AMD EPYC).", "r²SCAN relaxation of a slab, from a shake, in VASP (24 atoms): 589 s on 16 vCPUs (Intel Xeon).", "r²SCAN single point of the closed cell, in VASP, 2 runs (24 atoms): 34 to 136 s each on 16 vCPUs (AMD EPYC).", "r²SCAN single point of a slab, in VASP, 3 runs (24 atoms): 119 to 661 s each on 16 vCPUs (AMD EPYC).", "r²SCAN single point of a partly opened cut, in VASP, 10 runs (24 atoms): 133 to 485 s each on 16 vCPUs (AMD EPYC, Intel Xeon).", "PBEsol relaxation of the crystal, in VASP (2 atoms): 12 s on 16 vCPUs (AMD EPYC).", "PBEsol single point of the closed cell, in VASP (24 atoms): 91 s on 16 vCPUs (Intel Xeon).", "PBEsol single point of a slab, in VASP, 2 runs (24 atoms): 101 to 122 s each on 16 vCPUs (Intel Xeon).", "PBEsol single point of a partly opened cut, in VASP (24 atoms): 137 s on 16 vCPUs (AMD EPYC).", "r²SCAN+rVV10 single point of the closed cell, in VASP (24 atoms): 183 s on 16 vCPUs (AMD EPYC).", "r²SCAN+rVV10 single point of a slab, in VASP, 2 runs (24 atoms): 418 to 478 s each on 16 vCPUs (Intel Xeon).", "r²SCAN+rVV10 single point of a partly opened cut, in VASP (24 atoms): 367 s on 16 vCPUs (Intel Xeon).", "HSE06 single point of the closed cell, in VASP (24 atoms): 297 s on 32 vCPUs (AMD EPYC).", "HSE06 single point of a slab, in VASP (24 atoms): 397 s on 32 vCPUs (AMD EPYC).", "a search of faces in a wider cell on the learned potential PET-MAD, 4 runs (48 to 96 atoms): 983 to 5,047 s each on 16 vCPUs (AMD EPYC).", "r²SCAN phonons and stiffness of the unstrained crystal, in VASP (32 atoms): 982 s on 32 vCPUs (Intel Xeon)."]}